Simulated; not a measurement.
{"formula": "AgS2O7", "space_group": "P-1", "property": "a calculation that gave no result", "of": {"calculation": "magnetocrystalline anisotropy", "settings": {"functional": "r2SCAN", "self-consistent": false}}, "method": {"name": "magnetocrystalline anisotropy, for the crystal as relaxed in r²SCAN", "program": "dft"}, "notes": ["The remaining notes are on the crystal's structure and ground state.", "r²SCAN can choose the wrong magnetic order, or give one to a crystal that really has none."], "caution": "The crystal's structure or ground state is in some doubt; see the notes after the results.", "structure": {"cell": {"a": 5.218, "b": 6.884, "c": 8.715, "alpha": 90.74, "beta": 94.06, "gamma": 102.46}, "sites": [["Ag", "1a", 0, 0, 0], ["Ag", "1h", 0.5, 0.5, 0.5], ["S", "2i", 0.0433, 0.6344, 0.2548], ["S", "2i", 0.3224, 0.7462, 0.7933], ["O", "2i", 0.086, 0.2981, 0.6223], ["O", "2i", 0.1303, 0.8726, 0.8017], ["O", "2i", 0.1375, 0.779, 0.1398], ["O", "2i", 0.1796, 0.5267, 0.8507], ["O", "2i", 0.2483, 0.5256, 0.2978], ["O", "2i", 0.3626, 0.7233, 0.6301], ["O", "2i", 0.451, 0.2048, 0.1009]], "relaxed_in": "r²SCAN", "starting_structure": "a guess, made by putting other elements into another crystal's structure, and relaxing or resizing it with learned potentials"}, "ground_state": {"method": "r²SCAN", "program": "dft", "energy_above_hull_meV_per_atom": 0, "magnetic_order": "ferrimagnetic"}, "notes_on_the_results": {"notes": ["The anisotropy is not settled, since second variation couldn't be solved, and self-consistent runs alone aren't made for an order of so low a symmetry. The finest k-mesh has 60 points, with a smearing of 0.05 eV.", "The remaining notes are on the crystal's structure and ground state.", "Its opposed Ag moments are equal, as in an antiferromagnet, and it counts as ferrimagnetic only because no symmetry relates their sites.", "Without a U, the gap in r²SCAN of a compound with moments on an open d shell can be several times too narrow."]}, "run_times": {"this_calculation": ["r²SCAN single point with force-theorem magnetic anisotropy, stopped by an error (20 atoms, 60 k-points, spin-polarised): 55 s on 16 vCPUs (AMD EPYC).", "r²SCAN single point (20 atoms, 60 k-points, spin-polarised): 24 s on 16 vCPUs (AMD EPYC).", "pymatgen, Ewald sums of magnetic dipoles: 2 s on 4 vCPUs (AMD EPYC).", "Together these used 21 vCPU-minutes."]}}